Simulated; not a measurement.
{"formula": "Fr4KBr5", "space_group": "I4/m", "property": "orbital make-up of the electronic states", "method": {"name": "r²SCAN+rVV10, with Löwdin's projections of the states", "program": "our DFT code", "known_error": "In our tests on 61 crystals, our DFT code and VASP agreed within 0.05 eV on a centre and 1 point on a share nine times in ten, but another choice of orbitals often changes a share by 10 to 60% of itself, and typically moves a centre by 0.1 eV, or by 0.3 for an early metal's d and 0.7 for a metal's p."}, "notes": ["Our DFT code projects the states on free atoms' orbitals, made orthogonal by Löwdin's method, and our own script averages over energy, so counts and shares are approximate.", "A shell's centre is the mean energy of the middle 80% of its filled states, over all its element's atoms, and its marks are the means around their 10% and 90% points. Its count includes its share of the bonds, so a formally empty shell has one too.", "Energies are from the valence-band top, and states are counted down to −17 eV. A shell may have gaps between its marks, so its centre is a mean and needn't be a level. Weight in a distant band can pull a mark far out, and the centre too.", "The shares of the highest filled and the lowest empty state are means over any states that are degenerate with them. Those within 0.3 eV can differ, since a flatter band nearby can outweigh that state.", "These states are calculated without spin–orbit coupling, which would split Br 4p.", "The remaining notes are on the crystal's structure and ground state.", "Nearly all the compounds of Fr from which the hull is built are copies of like elements' compounds, so a missing competing phase is likelier than usual.", "The gap of a halide in r²SCAN+rVV10 is typically 25 to 35% too narrow, by our tests.", "With spin–orbit coupling a gap in r²SCAN+rVV10 is usually too narrow, so it needn't be nearer the real one than the gap without."], "caution": "Some of these results are doubtful; see the notes after them.", "values": {"filled_shells": {"K 3p": {"electrons_per_atom": 6.0, "centre_eV": -11.74, "lower_mark_eV": -11.9, "upper_mark_eV": -11.7}, "Br 4p": {"electrons_per_atom": 5.8, "centre_eV": -0.38, "lower_mark_eV": -0.8, "upper_mark_eV": -0.1}}, "shares_within_0.3_eV_of_the_valence_band_top_percent": {"Br 4p": 95, "the rest": 5}, "shares_within_0.3_eV_of_the_conduction_band_bottom_percent": {"Br 4p": 2, "the rest": 98}, "shares_of_the_highest_filled_state_percent": {"Br 4p": 93, "the rest": 7}, "shares_of_the_lowest_empty_state_percent": {"the rest": 100}}, "structure": {"cell": {"a": 11.37, "c": 7.247}, "sites": [["Fr", "8h", 0.1976, 0.4088, 0], ["K", "2a", 0, 0, 0], ["Br", "2b", 0, 0, 0.5], ["Br", "8h", 0.0961, 0.7237, 0]], "relaxed_in": "r²SCAN+rVV10", "starting_structure": "a guess, made by putting other elements into another crystal's structure, with its cell estimated from like compounds, by learned potentials and a fit to DFT's volumes"}, "ground_state": {"method": "r²SCAN+rVV10", "program": "our DFT code", "energy_above_hull_meV_per_atom": 59, "magnetic_order": "none"}, "notes_on_the_results": {"notes": ["The highest energy at which K 3p holds most of the states is −11.70 eV, and the next band begins 6.00 eV above that.", "The rest of the states lies in shells that aren't named, such as most elements' outer s, or in no orbital, as between the atoms. At the conduction-band bottom it is so large that the named shells are a poor description. Most metals' empty p shells aren't projected on, so their neighbours' counts and shares take in part of that weight."]}, "run_times": {"this_property": ["Our DFT code, r²SCAN+rVV10 single point with density of states (10 atoms, 4×4×4 k-mesh, 9×9×9 k-mesh for the density of states): 57 s on 16 vCPUs (Intel Xeon)."]}}